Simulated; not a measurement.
{"formula": "Sr3ZrF10", "space_group": "Cmcm", "property": "effective masses", "method": {"name": "r²SCAN without spin–orbit coupling or phonons, as the bare bands' conductivity masses, averaged over each edge's carriers at 300 K", "program": "The DFT code and BoltzTraP2 26.3.1"}, "notes": ["A carrier's mass is the harmonic mean over directions.", "The distance to the next band is the least at one k-point, among the states within 0.1 eV of the edge.", "A density-of-states mass gives the effective density of states at 300 K, and can lie under the conductivity mass where a band isn't parabolic.", "Coordinates of k are in the reciprocal axes of the conventional cell.", "The remaining notes are on the crystal's structure and ground state.", "The gap of a halide in r²SCAN is typically 25 to 35% too narrow, by our tests."], "caution": "Some of these results are doubtful; see the notes after them.", "values": {"electron_mass_mₑ": 12, "electron_masses_by_direction_mₑ": {"along c": 5.2, "along b": 26, "along a": 35}, "electron_density_of_states_mass_mₑ": 9.5, "effective_density_of_conduction_states_at_300_K_per_cm3": 7.3e+20, "conduction_bottom_at": "zone-boundary point k = (0, 1, 0)", "distance_to_the_next_conduction_band_eV": 0.01, "hole_mass_mₑ": 11, "hole_masses_by_direction_mₑ": {"along c": 7.4, "along b": 9.0, "along a": 31}, "hole_density_of_states_mass_mₑ": 7.9, "effective_density_of_valence_states_at_300_K_per_cm3": 5.6e+20, "valence_top_at": "zone-boundary point k = (0, 1, 0)", "distance_to_the_next_valence_band_eV": 0.05}, "structure": {"cell": {"a": 10.435, "b": 12.661, "c": 5.857}, "sites": [["Sr", "4c", 0, 0.1083, 0.25], ["Sr", "8g", 0.2162, 0.3911, 0.25], ["Zr", "4c", 0, 0.6822, 0.25], ["F", "8e", 0.1367, 0, 0], ["F", "8f", 0, 0.3989, 0.0486], ["F", "8g", 0.1693, 0.5924, 0.25], ["F", "16h", 0.1222, 0.2248, 0.5304]], "relaxed_in": "r²SCAN", "starting_structure": "a guess, made by putting other elements into another crystal's structure, and relaxing or resizing it with learned potentials"}, "ground_state": {"method": "r²SCAN", "program": "dft", "energy_above_hull_meV_per_atom": 2, "magnetic_order": "none"}, "notes_on_the_results": {"on_the_method": {"known_error": "We have no test on bands as narrow as its electrons' and holes', whose masses depend strongly on the functional, and whose real carriers often hop as small polarons."}}, "run_times": {"this_property": ["r²SCAN single point with band energies, 5 runs (28 atoms, 32 k-points): from 8 s (bands at 15 k-points) to 41 s (bands at 320 k-points) on 16 vCPUs (AMD EPYC), summing to 2.1 min.", "BoltzTraP2, band interpolation and Boltzmann transport (28 atoms, 12 bands, 146 irreducible k-points): 6 s on 4 vCPUs (AMD EPYC).", "Together these used 35 vCPU-minutes."]}}